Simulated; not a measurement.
{"property": "local vibrational modes of a defect", "host": "diamond", "formula": "C", "defect": "Sn on a site of C paired with an interstitial C", "symbol": "Sn_C–C_i", "charge": "-2", "space_group_of_the_host": "Fd-3m", "series": ["Local modes of an interstitial C paired with another defect, in diamond", "Local modes of Sn_C–C_i in diamond, by charge", "Local modes of Sn_C–C_i(-2) across hosts"], "method": "Every value is calculated by DFT, and not measured, in the plane-wave PAW program VASP 6.6.1, and is in the meta-GGA r²SCAN unless it's under another method's name. The cell has 96 sites, on the lattice of r²SCAN in our DFT code, with one mean-value k-point, a cutoff of 500 eV and the PAW files C_GW_new and Sn_d. Its charge has a uniform background, and its forces no correction for that. Each run began with a rough one in PBEsol, from neutral atoms, whose mismatch in charge can set off a BRMIX warning there. The form and spin that it starts from were the lowest at this charge in HSE06, in a search of many sites, shapes and spins in our DFT code, on an earlier build, and in further relaxations that bettered it, in which this charge is stable for some Fermi levels. That leaves out states whose carrier spreads into the host's bands. Such a search misses a lower form in about 4% of cases. r²SCAN relaxed that start, and moved the light atom (C#1) by ±0.02 Å along three axes. The other force constants began as the perfect supercell's in r²SCAN, with guessed springs for new bonds. Those that a local mode needs were then calculated, by further moves along it, until at least 95% of it lay along calculated moves. That analysis is by our own code. To compare methods, the screened hybrid HSE06 and the GGAs PBEsol and RPBE were each set to relax the defect in that cell, and to move it there along the highest of those modes, up to three (only the highest of a degenerate set), allowing for a small change in their shape. All keep that one lattice. Each method's own would change its values. There is no dispersion term, spin–orbit coupling, temperature or zero-point expansion of the lattice.", "lab_check": "For modes of heavier atoms, r²SCAN passed a check against 45 measured lines in semiconductors, with none in an oxide. It found no mode for one. Its harmonic values of the rest were 2.0% off on average and 9% at worst, and its changes between defects in one host were 8% off, with the right sign in 269 of the 270 that were over 3%. HSE06 was about 2% off, and PBEsol and RPBE 3 to 4% too low. Over both H and heavier atoms, 45 isotope shifts were 4.6% off. Most of the measured lines were read in abstracts, reviews and tables, and no mode in a gap of the host's bands was among them.", "known_error": "In 95 defects in oxides, nitrides and other crystals with wide gaps, a cell of about twice this size changed local modes by 0.5% on average and 2.6% at most, but for one that relaxed otherwise. A 2×2×2 k-mesh changed those of about 120 defects by 0.2% on average and 3% at most. Harder PAW files at 950 eV changed 115 defects' modes by 0.5% on average and 7% at most. Moving every atom changed three defects' by at most 0.2%. A mode near a band's edge can count as local in one cell and not in another, and one can be missed if it's weakly localised, above all in a gap, or if it lies mostly on a displaced neighbour. Under 1,000 cm⁻¹ HSE06's values, which come from its forces, are now and then rough. ", "definitions": "A local mode here lies outside the perfect crystal's phonon bands (over 1% above their top, or in a gap and 2.5% clear of them), and has at least 30% of its kinetic energy on the light atoms and their neighbours. The defect's other atoms may have modes of their own, which are given apart, and only where they were calculated and lie over 2% above the bands. The point group is that of the atoms within about 3 Å of the defect, to 0.05 Å. Modes that it makes degenerate are given as one, at their mean, since the cell's shape and its k-points can split them, and can lower the point group too. Wavenumbers are harmonic unless they're called anharmonic, and are for each element's commonest isotope. Whether a mode shows in infrared absorption or Raman scattering isn't calculated. A light atom's force constants and own wavenumbers are with every other atom held, along its three principal axes, and aren't lines of a spectrum. Its quartiles are those of the wavenumbers among which its kinetic energy along that axis is shared once all atoms move. Inside the host's bands these are rough, since they rest mostly on the perfect crystal's force constants, and are no sharp lines. A small v is a vacancy.", "structure_in_r²SCAN": {"shape": "One Sn lies 0.44 Å from a 4-fold site of C, with 8 C at 1.98 to 2.45 Å. One C lies 0.89 Å from a 4-fold site of C, with 3 C at 1.30 to 1.36 Å. One C lies 0.87 Å from a 4-fold site of C, with 3 C at 1.30 to 1.37 Å and 1 Sn at 2.45 Å. A 4-fold site of C is empty, 1.10 Å from the Sn, 1.48 Å from the C and 1.49 Å from the C. Of the host's other atoms, these have drawn apart: C–C from 1.54 to 2.32 Å and C–C from 1.54 to 2.34 Å.", "point_group": "C1, but within 0.15 Å of Cs", "atoms_Å": {"C#1": "0.000 0.000 0.000", "C#2": "-0.912 -0.009 -0.919", "C#3": "1.234 0.486 -0.120", "C#4": "-0.308 -0.752 1.096", "Sn#5": "0.562 1.878 -1.458", "C#6": "-0.774 0.482 -2.143", "C#7": "-2.014 -0.756 -0.599"}, "largest_force_left_eV/Å": 0.009}, "electrons_in_r²SCAN": {"net_spin_μB": 0, "least_gap_within_one_spin_at_the_k_point_eV": 2.98, "energies_of_other_net_spins_above_it_unrelaxed_eV": {"2 μB": 2.91}}, "top_of_the_host's_phonon_bands_in_r²SCAN": "1349 cm⁻¹, from the force constants of a perfect cell of 216 sites.", "local_modes": [{"r²SCAN_wavenumber_cm⁻¹": 1971, "degeneracy": 1, "lies": "46% above the host's phonon bands", "shares_of_its_kinetic_energy": {"C#2": 0.43, "C#1": 0.35, "C#6": 0.12, "C#3": 0.08}, "moves_for_a_longest_of_1": {"C#1": "0.80 0.17 0.38", "C#2": "-0.32 0.24 -0.92", "C#3": "-0.40 -0.15 -0.02", "C#6": "0.01 -0.19 0.50", "C#7": "-0.05 -0.04 0.03"}, "changes_of_bonds_with_those_moves": {"C#1–C#2": 1.71, "C#1–C#3": -1.18}, "direction_of_C#1's_move": "22° from a ⟨110⟩ direction", "isotopes_in_r²SCAN": [{"change": "¹³C in place of ¹²C at C#1", "wavenumber_cm⁻¹": 1947, "shift_cm⁻¹": -23.2}, {"change": "¹³C in place of ¹²C at C#2", "wavenumber_cm⁻¹": 1941, "shift_cm⁻¹": -30.0}], "by_method_cm⁻¹": {"r²SCAN": 1971, "HSE06": 1994, "PBEsol": 1946, "RPBE": 1951}, "methods'_range_as_%_of_their_mean": 2.5}, {"r²SCAN_wavenumber_cm⁻¹": 1870, "degeneracy": 1, "lies": "39% above the host's phonon bands", "shares_of_its_kinetic_energy": {"C#1": 0.33, "C#2": 0.28, "C#3": 0.17, "C#6": 0.14, "C#7": 0.04, "C#4": 0.03}, "moves_for_a_longest_of_1": {"C#1": "-0.81 -0.49 0.31", "C#2": "0.48 0.48 -0.63", "C#3": "0.66 0.26 -0.02", "C#4": "0.10 0.19 -0.23", "C#6": "-0.03 -0.25 0.60", "C#7": "-0.25 -0.20 0.10"}, "changes_of_bonds_with_those_moves": {"C#1–C#2": -0.25, "C#1–C#3": 1.67, "C#1–C#4": -1.01}, "direction_of_C#1's_move": "21° from a ⟨111⟩ direction", "isotopes_in_r²SCAN": [{"change": "¹³C in place of ¹²C at C#1", "wavenumber_cm⁻¹": 1845, "shift_cm⁻¹": -25.1}], "by_method_cm⁻¹": {"r²SCAN": 1870, "HSE06": 1881, "PBEsol": 1841, "RPBE": 1846}, "methods'_range_as_%_of_their_mean": 2.1}, {"r²SCAN_wavenumber_cm⁻¹": 1783, "degeneracy": 1, "lies": "32% above the host's phonon bands", "motion": "It mainly stretches C#4–C#1.", "shares_of_its_kinetic_energy": {"C#1": 0.35, "C#2": 0.29, "C#4": 0.14, "C#7": 0.11, "C#3": 0.05, "C#6": 0.04}, "moves_for_a_longest_of_1": {"C#1": "0.05 0.43 -0.90", "C#2": "0.83 0.38 0.00", "C#3": "-0.35 -0.13 0.02", "C#4": "-0.06 -0.35 0.52", "C#6": "-0.02 -0.12 0.33", "C#7": "-0.45 -0.30 0.05"}, "changes_of_bonds_with_those_moves": {"C#1–C#2": -1.19, "C#1–C#3": -0.66, "C#1–C#4": 1.6}, "direction_of_C#1's_move": "20° from a ⟨110⟩ direction", "isotopes_in_r²SCAN": [{"change": "¹³C in place of ¹²C at C#1", "wavenumber_cm⁻¹": 1757, "shift_cm⁻¹": -25.5}, {"change": "¹³C in place of ¹²C at C#2", "wavenumber_cm⁻¹": 1761, "shift_cm⁻¹": -21.7}], "by_method_cm⁻¹": {"r²SCAN": 1783, "HSE06": 1802, "PBEsol": 1756, "RPBE": 1762}, "methods'_range_as_%_of_their_mean": 2.6}, {"r²SCAN_wavenumber_cm⁻¹": 1554, "degeneracy": 1, "lies": "15% above the host's phonon bands", "motion": "It mainly stretches C#4–C#1.", "shares_of_its_kinetic_energy": {"C#7": 0.22, "C#4": 0.2, "C#3": 0.13, "C#2": 0.13, "C#6": 0.13, "C#1": 0.1}, "moves_for_a_longest_of_1": {"C#1": "-0.24 0.22 -0.61", "C#2": "-0.68 -0.26 -0.22", "C#3": "0.67 0.35 0.18", "C#4": "-0.14 -0.51 0.81", "C#6": "0.21 -0.35 0.64", "C#7": "0.84 0.53 -0.15"}, "changes_of_bonds_with_those_moves": {"C#1–C#3": 0.81, "C#1–C#4": 1.52}, "isotopes_in_r²SCAN": [{"change": "¹³C in place of ¹²C at C#1", "wavenumber_cm⁻¹": 1547, "shift_cm⁻¹": -7.0}]}], "modes_above_the_bands_on_the_defect's_other_atoms": [{"r²SCAN_wavenumber_cm⁻¹": 1569, "atom_with_the_largest_share": "C (49%), 2.0 Å from the nearest light atom, with C at 1.40 Å, C at 1.51 Å, C at 1.51 Å and C at 1.60 Å"}, {"r²SCAN_wavenumber_cm⁻¹": 1433, "atom_with_the_largest_share": "C (19%), 2.3 Å from the nearest light atom, with C at 1.33 Å, C at 1.44 Å, C at 1.46 Å and Sn at 2.05 Å"}, {"r²SCAN_wavenumber_cm⁻¹": 1392, "atom_with_the_largest_share": "C (21%), 2.3 Å from the nearest light atom, with C at 1.33 Å, C at 1.44 Å, C at 1.46 Å and Sn at 2.05 Å"}], "light_atoms_in_r²SCAN": [{"atom": "C#1", "neighbours_Å": {"C#2": 1.295, "C#3": 1.332, "C#4": 1.364}, "principal_axes": [{"axis": "0.92 0.39 0.02", "force_constant_eV/Å²": 109.1, "own_wavenumber_cm⁻¹": 1572, "quartiles_cm⁻¹": [910, 1870, 1970]}, {"axis": "0.13 -0.36 0.92", "force_constant_eV/Å²": 90.0, "own_wavenumber_cm⁻¹": 1428, "quartiles_cm⁻¹": [810, 1550, 1780]}, {"axis": "0.37 -0.85 -0.38", "force_constant_eV/Å²": 23.0, "own_wavenumber_cm⁻¹": 722, "quartiles_cm⁻¹": [590, 670, 810]}]}], "bonds_by_method_Å": {"mean from C#1 to C#2 and C#3": {"r²SCAN": 1.313, "HSE06": 1.314, "PBEsol": 1.319, "RPBE": 1.319}}, "host_crystal": {"primitive_cell_Å": ["0.0000 1.7799 -1.7799", "-1.7799 -1.7799 0.0000", "0.0000 1.7799 1.7799"], "supercell_matrices": {"96 sites": [[2, 4, 4], [0, 4, 1], [-2, 0, 3]]}}, "run_times": ["r²SCAN relaxation, force constants and local modes, in VASP, in the small cell (97 atoms): 1,822 s on 16 vCPUs (Intel Xeon).", "HSE06 relaxation and displacements, in VASP, in the small cell (97 atoms): 1,274 s on 16 vCPUs (Intel Xeon).", "PBEsol relaxation and displacements, in VASP, in the small cell (97 atoms): 191 s on 16 vCPUs (Intel Xeon).", "RPBE relaxation and displacements, in VASP, in the small cell (97 atoms): 256 s on 16 vCPUs (Intel Xeon).", "r²SCAN single point at another spin, in VASP, in the small cell (97 atoms): 139 s on 16 vCPUs (Intel Xeon)."]}